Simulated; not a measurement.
{"material": "P4₃2₁2 Cu₂S(100) on P-4m2 AlInP₂(100) [zincblende (110)]", "family": "junctions of semiconductors and insulators", "design": {"substrate": "AlInP2", "film": "Cu2S", "fit": 1}, "method": "One abrupt interface between two stoichiometric slabs in vacuum, at 0 K, with the film strained to the substrate. Indices are on the axes of each space group's standard setting. Each crystal was relaxed beforehand in r²SCAN+rVV10 in VASP. The learned potential PET-MAD ranked its faces and endings, and with D3 chose the arrangement, and but for magnetic metals and some other magnets set the film's thinning and inner displacements and each slab's far face, which DFT holds as they are. r²SCAN+rVV10 in our DFT code (PAW, 480 eV, dipole correction) relaxed up to 6 Å on each side of the interface, and the same atoms of each slab alone, for up to three pairs of endings. The values are those of the pair with the highest work of separation less the cost of its two cuts, which is the potential's less what the bare slabs gain in DFT. Band edges are those of the unstrained bulk crystals in HSE06, plus any spin–orbit shift from r²SCAN in VASP, lined up by the atoms' potentials in each slab's middle, and followed to the interface along any field there.", "check_against_measurements": {"summary": "The valence offsets were compared with published measurements on 103 pairs, whatever face was measured, and the conduction offsets on 40, many of them derived from measured gaps. They were 0.91 and 0.93 eV off (root mean square). Half of the valence offsets were within 0.38 eV, but 19 missed by over 1 eV, and the worst by 3.9 eV. Sorted afterwards, those with a face that is said to be made neutral by a partly filled plane, or with a warning of a field, did no better than predicting no change, and those with a gap of over 6 eV were about 1.2 eV off. The work and the dipole are unchecked. About a fifth of the library was added after this comparison: most of its magnets, ordered alloys and semimetals, every crystal of over 24 atoms, and those with Pr, Nd or a noble gas.", "properties": {"valence offset": {"bar": "missed, with a mean error in a change of 0.92 eV, against a bar of 0.35 and 1.76 for predicting no change", "least_change_taken_as_resolved": "0.95 eV"}, "conduction offset": {"bar": "missed, with a mean error in a change of 0.70 eV, against a bar of 0.35 and 1.42 for predicting no change", "least_change_taken_as_resolved": "0.95 eV"}}}, "warnings": ["Under this face, AlInP₂'s ordered cell has planes with unlike shares of In and Al, where a random alloy's are alike. So its bare levels and the values belong to this ordering and ending, and needn't be the alloy's.", "AlInP₂ is a small ordered cell, which stands for a crystal whose mixed atoms are usually disordered. Its gap and band edges may differ from a random one's by a few tenths of an eV.", "Nothing tests how far the two crystals would react in time, or whether this interface could be grown. Other faces, endings or oxygen contents can give very different values."], "caution": "Some of these results are doubtful; see the notes after them.", "substrate": {"formula": "AlInP2", "space_group": "P-4m2", "lattice_lengths_A": [4.0, 4.0, 5.688], "face": "(100)", "cells_in_the_ending": 1, "outer_planes_before_relaxing": "AlP, InP at 2.0 Å", "on_the_relaxed_bare_face": "each element's outermost atom lies at a depth of 0.0 Å for P, 0.7 Å for Al and 2.1 Å for In", "hse06_gap_eV": 2.19, "r2scan_rvv10_gap_without_spin_orbit_coupling_eV": 1.84, "spin_orbit_coupling_included": true, "bare_ionisation_energy_eV": 5.96, "bare_electron_affinity_eV": 3.77}, "film": {"formula": "Cu2S", "space_group": "P4_32_12", "lattice_lengths_A": [3.968, 3.968, 11.116], "face": "(100)", "cells_in_the_ending": 1, "outer_planes_before_relaxing": "Cu, CuS at 0.7 Å, Cu at 2.0 Å, Cu₂S₂ at 2.6 Å (the cut goes through a plane of Cu₂S₂, and leaves it partly filled, with CuS)", "on_the_relaxed_bare_face": "each element's outermost atom lies at a depth of 0.0 Å for S and 0.8 Å for Cu", "note": "The lattice lengths are the unstrained crystal's, and the bare levels the strained film's.", "hse06_gap_eV": 1.32, "r2scan_rvv10_gap_without_spin_orbit_coupling_eV": 0.51, "spin_orbit_coupling_included": true, "bare_ionisation_energy_eV": 5.74, "bare_electron_affinity_eV": 4.42}, "fit": "1 cell of Cu₂S(100) on 2 of AlInP₂(100), with [010] along [010], in 45.5 Å² and 112 atoms; the film is strained by +2.3% and +0.8% in the plane and −2.3% along its normal", "values": {"valence_offset_eV": 0.18, "conduction_offset_eV": -0.69, "work_of_separation_J_per_m2": 0.9, "shortest_distance_across_A": 2.27, "interface_dipole_eV": -0.04, "alignment": "straddling (type I), with the lower conduction edge in Cu₂S and the higher valence edge in Cu₂S"}, "standard_errors": {}, "definitions": {"valence_offset_eV": "The film's valence edge less the substrate's.", "conduction_offset_eV": "The film's conduction edge less the substrate's.", "work_of_separation_J_per_m2": "The energy to part the interface into two relaxed slabs, with the film still strained.", "shortest_distance_across_A": "The shortest distance between an atom of the substrate and one of the film.", "interface_dipole_eV": "How far joining raises the film's levels against the substrate's, from where a common vacuum level puts them."}, "search": ["the learned potential PET-MAD, with D3's dispersion, relaxed 32 placings of 2 pairs of endings, and has a work of separation of 0.93 J/m² for this one", "AlInP₂ ends, before relaxing and in one cell of its face, in AlP, InP at 2.0 Å", "Cu₂S ends, before relaxing and in one cell of its face, in Cu, CuS at 0.7 Å, Cu at 2.0 Å, Cu₂S₂ at 2.6 Å (the cut goes through a plane of Cu₂S₂, and leaves it partly filled, with CuS)", "AlInP₂'s indices are on its ordered cell's axes, and its (100) is the (110) face of its parent zincblende", "Cu₂S is chiral, and the search may have laid it in either hand"], "other_endings": ["in the same DFT with AlInP₂ ending in InP, AlP at 2.0 Å, which ranks 0.20 J/m² behind: valence offset +0.65 eV, conduction offset −0.22 eV, dipole +0.60 eV and work of separation 0.71 J/m², with a bare ionisation energy of 5.78 eV for AlInP₂ and Cu–P nearest across (its joined cell's furthest atom, of Cu, moved 0.78 Å; less sure, for a rearranged bare slab)"], "bonding": "shortest distance across 2.27 Å (Cu–P, the film's atom first); contacts within 1.17 times their covalent radii and 0.7 Å of both atoms' shortest: Cu–P 4.4 per nm² at 2.27–2.29 Å, S–Al 2.2 per nm² at 2.34 Å, Cu–Al 2.2 per nm² at 2.85 Å", "structure": {"cell_A": [[4.0, 0.0, 0.0], [0.0, 11.376, 0.0], [0.0, 0.0, 57.6]], "symbols": "In P Al P In P Al P In P Al P In P Al P In P Al P In P Al P In P Al P In P Al P In P Al P In P Al P Cu Cu S Cu S Cu Cu S Cu Cu S Cu Cu S Cu Cu S Cu Cu S Cu Cu S Cu Cu S Cu Cu S Cu Cu S Cu Cu S Cu Cu S Cu Cu S Cu Cu S Cu Cu S Cu Cu S Cu Cu S Cu Cu S Cu Cu S Cu Cu S Cu Cu S Cu Cu S Cu S Cu Cu", "substrate_atoms": 40, "positions_from_the_learned_potential_A": [[3.99, 10.95, 7.57], [1.99, 3.94, 6.98], [2.0, 2.82, 9.07], [4.0, 1.53, 9.12], [0.0, 11.36, 11.16], [2.0, 4.11, 11.12], [2.0, 2.84, 13.13], [0.0, 1.55, 13.13], [0.0, 0.0, 15.13], [2.0, 4.14, 15.13], [2.0, 2.84, 17.13], [0.0, 1.55, 17.13], [0.0, 0.0, 19.13], [2.0, 4.14, 19.13], [2.0, 2.82, 21.12], [0.0, 1.51, 21.18], [3.98, 11.37, 23.26], [2.0, 4.19, 23.05], [1.98, 2.84, 24.99], [3.98, 1.61, 25.15], [3.99, 5.27, 7.57], [1.99, 9.63, 6.98], [2.0, 8.51, 9.07], [4.0, 7.22, 9.12], [0.0, 5.67, 11.16], [2.0, 9.79, 11.12], [2.0, 8.53, 13.13], [0.0, 7.24, 13.13], [0.0, 5.69, 15.13], [2.0, 9.83, 15.13], [2.0, 8.53, 17.13], [0.0, 7.24, 17.13], [0.0, 5.69, 19.13], [2.0, 9.83, 19.13], [1.99, 8.53, 21.09], [3.99, 7.26, 21.13], [4.0, 5.68, 23.12], [1.98, 9.81, 23.11], [2.03, 8.1, 24.69], [0.03, 7.07, 25.32], [3.05, 8.94, 49.84], [0.33, 11.03, 49.43], [1.07, 9.39, 50.62], [1.08, 7.82, 48.92], [3.44, 1.29, 48.36], [2.29, 10.74, 47.88], [1.09, 5.53, 47.84], [3.19, 6.51, 48.49], [1.44, 1.96, 47.63], [3.19, 8.42, 47.2], [1.63, 3.88, 46.41], [3.0, 5.83, 46.29], [0.19, 0.1, 46.43], [1.27, 9.44, 46.36], [3.62, 2.99, 45.71], [1.79, 7.78, 44.9], [3.73, 1.05, 44.43], [2.43, 10.56, 44.45], [1.06, 4.89, 44.41], [3.74, 6.74, 44.43], [1.75, 1.98, 43.79], [3.75, 8.62, 43.14], [1.75, 3.87, 42.49], [3.04, 5.74, 42.5], [0.43, 0.05, 42.48], [1.74, 9.56, 42.5], [3.74, 2.94, 41.85], [1.73, 7.68, 41.19], [3.73, 1.05, 40.55], [2.43, 10.56, 40.57], [1.06, 4.89, 40.54], [3.74, 6.74, 40.55], [1.75, 1.98, 39.91], [3.75, 8.62, 39.26], [1.75, 3.87, 38.61], [3.04, 5.74, 38.63], [0.43, 0.05, 38.6], [1.74, 9.56, 38.62], [3.74, 2.94, 37.97], [1.73, 7.68, 37.31], [3.73, 1.05, 36.68], [2.43, 10.56, 36.7], [1.06, 4.89, 36.66], [3.74, 6.74, 36.67], [1.75, 1.98, 36.04], [3.75, 8.62, 35.38], [1.75, 3.87, 34.74], [3.04, 5.74, 34.75], [0.43, 0.05, 34.72], [1.74, 9.56, 34.75], [3.74, 2.94, 34.09], [1.73, 7.68, 33.44], [3.73, 1.05, 32.8], [2.43, 10.56, 32.82], [1.06, 4.89, 32.79], [3.74, 6.74, 32.8], [1.7, 1.81, 31.95], [0.08, 8.64, 31.53], [2.01, 3.84, 30.88], [3.23, 5.79, 30.8], [0.38, 11.14, 31.07], [2.06, 9.56, 30.74], [3.54, 2.29, 30.22], [1.81, 7.62, 29.6], [0.29, 0.75, 28.73], [2.31, 0.13, 29.52], [1.13, 5.14, 29.29], [3.85, 6.89, 28.86], [1.47, 2.76, 28.73], [2.07, 4.11, 26.96], [3.88, 5.54, 26.99], [3.4, 2.19, 27.26]], "relaxed_positions_A": [[3.99, 10.95, 7.57], [1.99, 3.94, 6.98], [2.0, 2.82, 9.07], [4.0, 1.53, 9.12], [0.0, 11.36, 11.16], [2.0, 4.11, 11.12], [2.0, 2.84, 13.13], [0.0, 1.55, 13.13], [0.0, 0.0, 15.13], [2.0, 4.14, 15.13], [2.0, 2.84, 17.13], [0.0, 1.55, 17.13], [0.0, 0.0, 19.13], [2.0, 4.14, 19.13], [2.0, 2.82, 21.12], [0.0, 1.5, 21.19], [3.98, 11.36, 23.27], [1.99, 4.21, 23.04], [1.96, 2.85, 24.96], [3.96, 1.61, 25.16], [3.99, 5.27, 7.57], [1.99, 9.63, 6.98], [2.0, 8.51, 9.07], [4.0, 7.22, 9.12], [0.0, 5.67, 11.16], [2.0, 9.79, 11.12], [2.0, 8.53, 13.13], [0.0, 7.24, 13.13], [0.0, 5.69, 15.13], [2.0, 9.83, 15.13], [2.0, 8.53, 17.13], [0.0, 7.24, 17.13], [0.0, 5.69, 19.13], [2.0, 9.83, 19.13], [1.99, 8.53, 21.1], [3.99, 7.25, 21.13], [4.0, 5.72, 23.14], [1.99, 9.79, 23.14], [2.04, 8.1, 24.74], [0.05, 7.05, 25.38], [3.09, 8.96, 49.9], [0.37, 11.05, 49.49], [1.12, 9.41, 50.68], [1.12, 7.84, 48.98], [3.48, 1.31, 48.42], [2.33, 10.76, 47.94], [1.13, 5.55, 47.9], [3.23, 6.53, 48.55], [1.48, 1.98, 47.69], [3.23, 8.44, 47.26], [1.67, 3.9, 46.47], [3.04, 5.85, 46.36], [0.23, 0.12, 46.49], [1.31, 9.46, 46.42], [3.66, 3.0, 45.77], [1.84, 7.8, 44.96], [3.78, 1.07, 44.49], [2.47, 10.58, 44.51], [1.1, 4.91, 44.48], [3.78, 6.76, 44.49], [1.79, 2.0, 43.85], [3.79, 8.64, 43.2], [1.79, 3.89, 42.55], [3.08, 5.76, 42.56], [0.47, 0.07, 42.54], [1.78, 9.58, 42.56], [3.78, 2.96, 41.91], [1.77, 7.7, 41.25], [3.78, 1.07, 40.61], [2.47, 10.58, 40.63], [1.1, 4.91, 40.6], [3.78, 6.76, 40.61], [1.79, 2.0, 39.97], [3.79, 8.64, 39.32], [1.79, 3.89, 38.67], [3.08, 5.76, 38.69], [0.47, 0.07, 38.66], [1.78, 9.58, 38.68], [3.78, 2.96, 38.03], [1.77, 7.7, 37.37], [3.78, 1.07, 36.74], [2.47, 10.58, 36.76], [1.1, 4.91, 36.72], [3.78, 6.76, 36.74], [1.79, 2.0, 36.1], [3.79, 8.64, 35.44], [1.79, 3.89, 34.8], [3.08, 5.76, 34.81], [0.47, 0.07, 34.78], [1.78, 9.58, 34.81], [3.78, 2.96, 34.15], [1.77, 7.7, 33.5], [3.78, 1.07, 32.86], [2.47, 10.58, 32.88], [1.1, 4.91, 32.85], [3.78, 6.76, 32.86], [1.77, 1.78, 32.03], [0.09, 8.66, 31.56], [1.96, 3.78, 30.91], [3.1, 5.78, 30.93], [0.44, 11.19, 31.11], [2.08, 9.54, 30.8], [3.54, 2.38, 30.11], [1.71, 7.59, 29.66], [0.37, 0.74, 28.79], [2.39, 0.12, 29.57], [0.97, 5.09, 29.44], [3.74, 6.85, 28.93], [1.49, 2.81, 28.64], [2.09, 4.13, 26.92], [4.04, 5.44, 27.02], [3.43, 2.15, 27.3]], "largest_force_eV_per_A": 0.035}, "notes_on_the_results": {"warnings": ["Cu₂S's bare levels, and so the dipole, are those of its partly filled plane, and may be far from a real surface's. So may the line-up, where the crystals hardly bond.", "The joined cell has rearranged, moving an atom of Cu in Cu₂S by 1.3 Å, and another search could end elsewhere.", "Alone, the slab of Cu₂S has rearranged, moving an atom of Cu by 1.3 Å. Its bare levels are that slab's, and the work is measured against it."]}, "run_times": ["structure search with the learned potential PET-MAD and D3 (112 atoms): 378 s on 16 vCPUs (AMD EPYC).", "r²SCAN+rVV10 potentials and edges of a bulk crystal in our DFT code, 2 runs (4 to 12 atoms): 5 to 11 s each on 16 vCPUs (AMD EPYC, Intel Xeon).", "HSE06 band edges of a bulk crystal in our DFT code, 2 runs (4 to 12 atoms): 7 to 13 s each on 16 vCPUs (AMD EPYC).", "r²SCAN+rVV10 relaxation of a slab in our DFT code, 5 runs (40 to 112 atoms): 28 to 698 s each on 16 vCPUs (AMD EPYC, Intel Xeon).", "r²SCAN+rVV10 single point of a slab in our DFT code, 5 runs (40 to 112 atoms): 20 to 409 s each on 16 vCPUs (AMD EPYC, Intel Xeon)."]}